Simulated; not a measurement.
{"fragment": "Si", "formula": "Si", "covered_by": "F*, about 14.6 a nm²", "face": "Ir(211)", "about": "Part of a network of reactions for the thermal atomic layer deposition of Ir on itself. The slab was cut from the crystal at rev-vdW-DF2's lattice (a = 3.859 Å), and is 8.5 Å thick, with its lowest 50% of atoms held. It has (111) terraces three atoms wide, between (100) steps. In rev-vdW-DF2's tests of this slab with Cl, CO and an adatom, a finer k-mesh than the energies' moved an energy of adsorption by up to 0.008 eV (0.4%), a wider cell (where the site was the same) by 0.009 eV (0.5%), and more held layers by 0.02 eV (1.2%), where the percentages are of those energies' mean size.", "method": "Plane-wave PAW DFT. rev-vdW-DF2 made the structures and vibrations, from starts that learned potentials proposed, and r²SCAN+rVV10, optB88-vdW and RPBE are single points on those structures. optB88-vdW is close kin to rev-vdW-DF2, so their agreement shows little. RPBE has no dispersion, so it binds large fragments too weakly, to the slab and to each other. A star marks what is adsorbed. Energies are electronic, with no zero-point energy unless they say so. PET-MAD ran with D3 dispersion.", "no_result": "In DFT no start left it on the surface with the layer and the slab whole, and with no bond to a spectator that would count here as another species. That doesn't show that it can't bind.", "run_times": ["a search for a fragment's layers with the learned potential PET-MAD (98 atoms): 3,313 s on 16 vCPUs (AMD EPYC).", "anneals by molecular dynamics, and relaxations with a learned potential, and not DFT (88 atoms): 56 s on one shared H100.", "relaxations with a learned potential, and not DFT, 2 runs (88 to 89 atoms): 1 s each on one shared H100.", "rev-vdW-DF2 relaxation of a slab, 5 runs (88 to 89 atoms): 73 to 188 s each on 16 vCPUs (AMD EPYC).", "rev-vdW-DF2 single point on a slab, with a search for lower electronic states, 3 runs (88 atoms): 28 to 853 s each on 16 vCPUs (AMD EPYC, Intel Xeon).", "a search for a fragment's poses with the learned potential PET-MAD (73 atoms): 54 s on 16 vCPUs (AMD EPYC).", "a search for a fragment's poses among spectators with the learned potential PET-MAD (89 atoms): 447 s on 16 vCPUs (AMD EPYC).", "r²SCAN+rVV10 single point on a slab, with a search for lower electronic states (88 atoms): 272 s on 16 vCPUs (AMD EPYC).", "optB88-vdW single point on a slab, with a search for lower electronic states (88 atoms): 50 s on 16 vCPUs (AMD EPYC).", "RPBE single point on a slab, with a search for lower electronic states (88 atoms): 56 s on 16 vCPUs (AMD EPYC)."]}